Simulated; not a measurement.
{"material": "P-3m1 Co₂AlSi₂(01-11) on I4₁/a BaWO₄(001)", "family": "metals on semiconductors and insulators", "design": {"substrate": "BaWO4", "film": "Co2AlSi2", "fit": 1}, "method": "One abrupt interface between two stoichiometric slabs in vacuum, at 0 K, with the film strained to the substrate. Indices are on the axes of each space group's standard setting. Each crystal was relaxed beforehand in r²SCAN+rVV10 in VASP. The learned potential PET-MAD ranked its faces and endings, and with D3 chose the arrangement, and but for magnetic metals and some other magnets set the film's thinning and inner displacements and each slab's far face, which DFT holds as they are. r²SCAN+rVV10 in our DFT code (PAW, 480 eV, dipole correction) relaxed up to 6 Å on each side of the interface, and the same atoms of each slab alone, for up to three pairs of endings. The values are those of the pair with the highest work of separation less the cost of its two cuts, which is the potential's less what the bare slabs gain in DFT. Band edges are those of the unstrained bulk crystals in HSE06, plus any spin–orbit shift from r²SCAN in VASP, lined up by the atoms' potentials in each slab's middle, and followed to the interface along any field there.", "check_against_measurements": {"summary": "The barriers were compared with published measurements on 249 pairs, whatever face was measured and with a pair's two barriers related by its measured gap, and were 0.45 eV off for electrons and 0.53 for holes (root mean square), with the largest misses on wide gaps. Their differences between two substrates under one metal beat predicting none, though for electrons only narrowly without the gaps of over 5 eV, but those between two metals on one substrate didn't: they were 0.44 eV off against 0.38, though 70% of those measured at 0.2 eV or more had the right sign. The works were compared with those of 62 pairs, mostly from liquid drops on ceramics or glass and then raised by 28% (the median by which the solid metals' calculated surface energies exceed their liquids' measured surface tensions), and were 0.76 J/m² too high on average, most of all on nitrides, SiC and diamond, and their differences were worse than predicting none (1.04 against 0.54 J/m²). The dipole is unchecked. Where two metals' barriers were calculated to differ by 0.65 eV or more, the measured difference was typically a third of that, so a ranking of metals is the calculation's, and may not hold in real contacts. The 25 electron barriers that were calculated at 0.6 eV or less, with 1.5 eV or more for holes, were 0.5 eV too low on average. About a fifth of the library was added after this comparison: most of its magnets, ordered alloys and semimetals, every crystal of over 24 atoms, and those with Pr, Nd or a noble gas. Eleven electron barriers with those metals, seven of them Cr's, were then 0.77 eV off, or 0.43 without Cr on BN, which was 2.2 eV too low. Three more were stopped unfinished.", "properties": {"electron barrier": {"bar": "missed, with an error in a change of substrate of 0.63 eV, against a bar of 0.40 and 1.31 for predicting no change", "least_change_taken_as_resolved": "0.65 eV"}, "hole barrier": {"bar": "missed, with an error in a change of substrate of 0.80 eV, against a bar of 0.40 and 1.71 for predicting no change", "least_change_taken_as_resolved": "0.8 eV"}}, "failed": {"a barrier's change between two metals on one substrate": "an error of 0.44 eV, against a bar of 0.40 and 0.38 for predicting no change", "work of separation": "an error in a change of 1.04 J/m², against a bar of 0.45 and 0.54 for predicting no change"}}, "known_limit": "Against measurements of liquid metals on crystals with a gap, this method's works of separation did worse than predicting no change. They are those of ideal, clean faces, and can be many times the measured ones, above all on diamond, SiC and nitrides. Our DFT code often warns that a k-mesh, which is shifted off Γ, lacks the crystal's symmetry. For 107 bulk crystals with that warning, the HSE06 gaps were within 0.1 eV of VASP's. Its effect on the slabs is untested.", "warnings": ["Nothing tests how far the two crystals would react in time, or whether this interface could be grown. Other faces, endings or oxygen contents can give very different values."], "substrate": {"formula": "BaWO4", "space_group": "I4_1/a", "lattice_lengths_A": [5.609, 5.609, 12.56], "face": "(001)", "cells_in_the_ending": 1, "outer_planes_before_relaxing": "O₂, BaW at 1.0 Å, O₂ at 2.0 Å", "on_the_relaxed_bare_face": "each element's outermost atom lies at a depth of 0.0 Å for O, 0.9 Å for Ba and 1.0 Å for W", "hse06_gap_eV": 6.22, "r2scan_rvv10_gap_without_spin_orbit_coupling_eV": 5.19, "spin_orbit_coupling_included": true, "bare_ionisation_energy_eV": 8.03, "bare_electron_affinity_eV": 1.81}, "film": {"formula": "Co2AlSi2", "space_group": "P-3m1", "lattice_lengths_A": [3.884, 3.884, 4.58], "face": "(01-11)", "cells_in_the_ending": 1, "outer_planes_before_relaxing": "Si, Co at 0.4 Å, Al at 0.9 Å, Co at 1.3 Å", "on_the_relaxed_bare_face": "each element's outermost atom lies at a depth of 0.0 Å for Si, 0.2 Å for Al and 0.3 Å for Co", "note": "The lattice lengths are the unstrained crystal's, and the bare levels the strained film's.", "bare_work_function_eV": 4.56}, "fit": "3 cells of Co₂AlSi₂(01-11) on 2 of BaWO₄(001), with [1-101] along [110], in 62.9 Å² and 147 atoms; the film is strained by −1.3% and −3.7% in the plane and +1.9% along its normal", "values": {"electron_barrier_eV": 0.95, "hole_barrier_eV": 5.27, "work_of_separation_J_per_m2": 0.82, "shortest_distance_across_A": 1.84, "interface_dipole_eV": 1.8}, "standard_errors": {}, "definitions": {"electron_barrier_eV": "The substrate's conduction edge less the Fermi level.", "hole_barrier_eV": "The Fermi level less the substrate's valence edge.", "work_of_separation_J_per_m2": "The energy to part the interface into two relaxed slabs, with the film still strained.", "shortest_distance_across_A": "The shortest distance between an atom of the substrate and one of the film.", "interface_dipole_eV": "How far joining raises the film's levels against the substrate's, from where a common vacuum level puts them."}, "search": ["the learned potential PET-MAD, with D3's dispersion, relaxed 32 placings, and has a work of separation of 1.03 J/m² for this one", "BaWO₄ ends, before relaxing and in one cell of its face, in O₂, BaW at 1.0 Å, O₂ at 2.0 Å", "Co₂AlSi₂ ends, before relaxing and in one cell of its face, in Si, Co at 0.4 Å, Al at 0.9 Å, Co at 1.3 Å"], "other_endings": [], "bonding": "shortest distance across 1.84 Å (Al–O, the film's atom first); contacts within 1.17 times their covalent radii and 0.7 Å of both atoms' shortest: Al–O 4.8 per nm² at 1.84–1.88 Å, Si–O 1.6 per nm² at 1.87 Å, Co–Ba 3.2 per nm² at 3.10–3.39 Å, Si–Ba 3.2 per nm² at 3.28–3.71 Å", "structure": {"cell_A": [[5.609, 5.609, 0.0], [-5.609, 5.609, 0.0], [0.0, 0.0, 44.8]], "symbols": "O O Ba W O O O O Ba W O O O O Ba W O O O O Ba W O O O O Ba W O O O O Ba W O O O O Ba W O O O O Ba W O O O O Ba W O O O O Ba W O O O O Ba W O O O O Ba W O O Si Co Al Co Si Si Co Al Co Si Si Co Al Co Si Si Co Al Co Si Si Co Al Co Si Si Co Al Co Si Si Co Al Co Si Si Co Al Co Si Si Co Al Co Si Si Co Al Co Si Si Co Al Co Si Si Co Al Co Si Si Co Al Co Si Si Co Al Co Si Si Co Al Co Si", "substrate_atoms": 72, "positions_from_the_learned_potential_A": [[1.21, 3.6, 6.51], [-1.22, 7.62, 6.52], [-2.8, 5.61, 7.44], [-0.0, 2.8, 7.52], [-0.81, 9.71, 8.47], [0.81, 1.49, 8.45], [-2.08, 7.12, 9.59], [2.08, 4.1, 9.59], [-5.61, 5.61, 10.58], [-2.8, 8.41, 10.58], [1.51, 2.09, 11.58], [-1.51, 9.13, 11.58], [-1.51, 6.33, 12.72], [1.51, 4.89, 12.72], [0.0, 2.8, 13.72], [-2.8, 5.61, 13.72], [-3.52, 6.9, 14.72], [3.52, 4.31, 14.72], [0.72, 4.31, 15.86], [-0.72, 6.9, 15.86], [2.8, 2.8, 16.86], [0.0, 0.0, 16.86], [4.31, 4.89, 17.86], [-4.31, 6.33, 17.86], [1.3, 3.52, 19.0], [-1.3, 7.7, 19.0], [-2.74, 5.6, 19.95], [0.03, 2.74, 19.99], [-0.73, 9.6, 20.98], [0.78, 1.39, 20.83], [-2.5, 6.77, 22.52], [2.61, 4.05, 22.89], [0.0, 10.91, 23.09], [-2.8, 8.06, 23.68], [1.02, 2.05, 24.08], [-0.96, 8.16, 24.16], [1.21, 9.21, 6.51], [-1.22, 2.01, 6.52], [2.81, 5.61, 7.44], [-0.0, 8.41, 7.52], [-0.81, 4.11, 8.47], [0.81, 7.1, 8.45], [3.53, 7.12, 9.59], [-3.53, 4.1, 9.59], [0.0, 5.61, 10.58], [2.81, 8.41, 10.58], [1.51, 7.7, 11.58], [-1.51, 3.52, 11.58], [4.1, 6.33, 12.72], [-4.1, 4.89, 12.72], [0.0, 8.41, 13.72], [2.8, 5.61, 13.72], [2.09, 6.9, 14.72], [-2.09, 4.31, 14.72], [0.72, 9.92, 15.86], [-0.72, 1.3, 15.86], [-2.8, 2.8, 16.86], [0.0, 5.61, 16.86], [-1.3, 4.89, 17.86], [1.3, 6.33, 17.86], [1.3, 9.13, 19.0], [-1.3, 2.09, 19.0], [2.88, 5.57, 19.93], [0.03, 8.36, 19.96], [-0.67, 3.89, 21.24], [0.74, 7.01, 20.89], [3.87, 7.11, 22.04], [-3.42, 3.93, 22.01], [0.54, 5.92, 23.22], [-2.16, 3.04, 22.87], [2.49, 7.87, 24.18], [-1.18, 4.08, 24.08], [-4.76, 6.09, 38.29], [4.59, 4.87, 38.0], [0.85, 9.06, 37.94], [-1.02, 7.97, 37.12], [-1.02, 1.04, 36.68], [-1.03, 9.87, 35.78], [0.84, 8.54, 35.36], [-1.03, 7.3, 34.86], [4.58, 6.02, 34.37], [0.84, 10.29, 33.99], [0.85, 7.91, 33.02], [0.84, 0.97, 32.61], [4.58, 5.31, 32.12], [0.84, 9.66, 31.63], [-1.03, 8.33, 31.22], [-4.77, 5.95, 30.26], [4.57, 4.61, 29.89], [0.84, 8.96, 29.4], [-1.04, 7.69, 28.83], [4.57, 6.4, 28.55], [-1.04, 9.63, 27.58], [0.86, 8.33, 27.18], [2.64, 7.38, 25.94], [4.57, 5.88, 26.36], [-4.72, 4.74, 26.19], [2.72, 6.09, 38.29], [0.85, 4.87, 38.0], [2.72, 3.46, 37.94], [0.85, 2.37, 37.12], [0.85, 6.65, 36.68], [0.84, 4.26, 35.78], [2.71, 2.94, 35.36], [0.84, 1.69, 34.86], [0.84, 6.02, 34.37], [2.71, 4.68, 33.99], [-2.89, 7.91, 33.02], [2.71, 6.57, 32.61], [0.84, 5.31, 32.12], [2.71, 4.05, 31.63], [0.84, 2.72, 31.22], [2.71, 5.94, 30.27], [0.84, 4.61, 29.88], [2.71, 3.35, 29.35], [0.84, 2.09, 28.86], [0.85, 6.4, 28.54], [0.8, 3.98, 27.54], [2.7, 2.7, 27.02], [-0.93, 7.55, 25.88], [0.73, 5.86, 26.37], [2.66, 4.75, 26.06], [-1.02, 6.09, 38.29], [-2.89, 4.87, 38.0], [-1.02, 3.46, 37.94], [2.71, 7.97, 37.12], [-2.89, 6.65, 36.68], [-2.9, 4.26, 35.78], [-1.03, 2.94, 35.36], [2.71, 7.3, 34.86], [-2.9, 6.02, 34.37], [-1.03, 4.68, 33.99], [-1.02, 2.3, 33.02], [-1.03, 6.57, 32.61], [-2.9, 5.31, 32.12], [-1.03, 4.05, 31.63], [2.71, 8.33, 31.22], [-1.03, 5.95, 30.26], [-2.89, 4.62, 29.89], [-1.02, 3.35, 29.38], [2.71, 7.7, 28.91], [-2.91, 6.41, 28.52], [-2.85, 4.01, 27.57], [-1.05, 2.65, 27.12], [0.81, 1.77, 25.87], [-2.81, 5.91, 26.36], [-1.07, 4.52, 25.83]], "relaxed_positions_A": [[1.21, 3.6, 6.51], [-1.22, 7.62, 6.52], [-2.8, 5.61, 7.44], [-0.0, 2.8, 7.52], [-0.81, 9.71, 8.47], [0.81, 1.49, 8.45], [-2.08, 7.12, 9.59], [2.08, 4.1, 9.59], [-5.61, 5.61, 10.58], [-2.8, 8.41, 10.58], [1.51, 2.09, 11.58], [-1.51, 9.13, 11.58], [-1.51, 6.33, 12.72], [1.51, 4.89, 12.72], [0.0, 2.8, 13.72], [-2.8, 5.61, 13.72], [-3.52, 6.9, 14.72], [3.52, 4.31, 14.72], [0.72, 4.31, 15.86], [-0.72, 6.9, 15.86], [2.8, 2.8, 16.86], [0.0, 0.0, 16.86], [4.31, 4.89, 17.86], [-4.31, 6.33, 17.86], [1.3, 3.52, 19.0], [-1.3, 7.7, 19.0], [-2.73, 5.6, 20.04], [0.03, 2.73, 20.0], [-0.71, 9.61, 20.98], [0.79, 1.39, 20.84], [-2.38, 6.8, 22.46], [2.54, 4.03, 22.77], [-0.08, 10.9, 23.17], [-2.78, 8.08, 23.61], [1.09, 1.99, 24.09], [-0.96, 8.33, 24.11], [1.21, 9.21, 6.51], [-1.22, 2.01, 6.52], [2.81, 5.61, 7.44], [-0.0, 8.41, 7.52], [-0.81, 4.11, 8.47], [0.81, 7.1, 8.45], [3.53, 7.12, 9.59], [-3.53, 4.1, 9.59], [0.0, 5.61, 10.58], [2.81, 8.41, 10.58], [1.51, 7.7, 11.58], [-1.51, 3.52, 11.58], [4.1, 6.33, 12.72], [-4.1, 4.89, 12.72], [0.0, 8.41, 13.72], [2.8, 5.61, 13.72], [2.09, 6.9, 14.72], [-2.09, 4.31, 14.72], [0.72, 9.92, 15.86], [-0.72, 1.3, 15.86], [-2.8, 2.8, 16.86], [0.0, 5.61, 16.86], [-1.3, 4.89, 17.86], [1.3, 6.33, 17.86], [1.3, 9.13, 19.0], [-1.3, 2.09, 19.0], [2.88, 5.54, 20.03], [0.03, 8.36, 19.97], [-0.67, 3.92, 21.2], [0.73, 7.0, 20.9], [3.88, 7.14, 21.97], [-3.46, 3.97, 22.02], [0.49, 5.93, 23.27], [-2.2, 3.03, 22.86], [2.49, 7.83, 24.17], [-1.11, 3.98, 24.01], [-4.75, 6.09, 38.3], [4.59, 4.87, 38.01], [0.85, 9.07, 37.95], [-1.02, 7.98, 37.13], [-1.02, 1.04, 36.69], [-1.02, 9.87, 35.79], [0.85, 8.55, 35.37], [-1.02, 7.3, 34.87], [4.59, 6.02, 34.38], [0.85, 10.29, 34.0], [0.86, 7.91, 33.03], [0.85, 0.97, 32.62], [4.59, 5.32, 32.13], [0.85, 9.66, 31.64], [-1.02, 8.33, 31.23], [-4.75, 5.96, 30.26], [4.58, 4.6, 29.89], [0.84, 8.96, 29.4], [-1.03, 7.68, 28.76], [4.58, 6.4, 28.56], [-1.03, 9.67, 27.59], [0.88, 8.39, 27.17], [2.62, 7.36, 25.99], [4.58, 5.91, 26.36], [-4.65, 4.81, 26.24], [2.73, 6.09, 38.3], [0.86, 4.87, 38.01], [2.72, 3.46, 37.95], [0.85, 2.37, 37.13], [0.85, 6.65, 36.69], [0.85, 4.26, 35.79], [2.72, 2.94, 35.37], [0.85, 1.69, 34.87], [0.85, 6.02, 34.38], [2.72, 4.69, 34.0], [-2.88, 7.91, 33.03], [2.72, 6.58, 32.62], [0.85, 5.32, 32.13], [2.72, 4.05, 31.64], [0.84, 2.72, 31.23], [2.71, 5.95, 30.28], [0.85, 4.61, 29.88], [2.71, 3.34, 29.34], [0.84, 2.09, 28.82], [0.88, 6.42, 28.55], [0.78, 4.0, 27.53], [2.7, 2.77, 27.0], [-0.92, 7.72, 25.84], [0.6, 5.91, 26.37], [2.62, 4.83, 26.12], [-1.01, 6.09, 38.3], [-2.88, 4.87, 38.01], [-1.02, 3.46, 37.95], [2.72, 7.98, 37.13], [-2.89, 6.65, 36.69], [-2.89, 4.26, 35.79], [-1.02, 2.94, 35.37], [2.72, 7.3, 34.87], [-2.89, 6.02, 34.38], [-1.02, 4.69, 34.0], [-1.01, 2.3, 33.03], [-1.02, 6.58, 32.62], [-2.89, 5.32, 32.13], [-1.02, 4.05, 31.64], [2.71, 8.33, 31.23], [-1.02, 5.97, 30.26], [-2.88, 4.62, 29.88], [-1.01, 3.34, 29.39], [2.73, 7.71, 28.88], [-2.9, 6.42, 28.52], [-2.81, 4.03, 27.57], [-1.04, 2.63, 27.1], [0.87, 1.74, 25.91], [-2.66, 5.95, 26.34], [-1.06, 4.45, 25.83]], "largest_force_eV_per_A": 0.041}, "run_times": ["structure search with the learned potential PET-MAD and D3 (147 atoms): 268 s on 16 vCPUs (AMD EPYC).", "r²SCAN+rVV10 potentials and edges of a bulk crystal in our DFT code (12 atoms): 6 s on 16 vCPUs (AMD EPYC).", "HSE06 band edges of a bulk crystal in our DFT code (12 atoms): 25 s on 16 vCPUs (Intel Xeon).", "r²SCAN+rVV10 relaxation of a slab in our DFT code, 3 runs (72 to 147 atoms): 44 to 240 s each on 16 vCPUs (Intel Xeon).", "r²SCAN+rVV10 single point of a slab in our DFT code, 3 runs (72 to 147 atoms): 73 to 346 s each on 16 vCPUs (Intel Xeon)."]}